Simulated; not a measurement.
{"property": "ideal strength in uniaxial strain", "host": "Co", "host_structure": "hcp", "load": "uniaxial strain normal to (1 1 -2 0)", "series": ["Ideal strengths of hcp Co", "The ideal strength of hcp crystals in uniaxial strain normal to (1 1 -2 0)"], "definition": "The crystal is stretched along z, the normal to (1 1 -2 0), with that plane's lattice held, as in a film on a rigid substrate. Its atoms relax, and its planes may slide. The x axis is along [0 0 0 1]. The ideal strength is the first peak of the true stress against the engineering strain, along a path that keeps the cell's periodicity and the symmetry that the load leaves. It is an upper bound for a crystal with no defects, and real ones usually fail far below it.", "method": "PBEsol, r²SCAN and RPBE each relaxed the crystal and followed its own path, in VASP 6.6.1 (a patched build), in a cell of 2 atoms with 17,496 k-points and Methfessel–Paxton smearing of 0.16 eV. All values are from plane waves to 600 eV and the PAW dataset Co_sv_GW. Stresses were corrected for the basis's Pulay stress. An optimiser of ours relaxed whatever the load's symmetry leaves free, until what was left should change the stress by about 1% or 0.02 GPa, though a point, even the peak, can be some 6% high where the crystal is about to give way. The highest point was then nudged, within that symmetry, and relaxed again more tightly. A fall of under 2% or 0.12 GPa isn't counted as a peak. The peak is the highest calculated point, so its strain can be off by half a step, and its stress can be about 2% low. The runs had collinear spin, from a ferromagnetic start. PBEsol's path was tested near its highest stress, and further back if it was unstable there. The test took the phonons by finite displacements (Phonopy), at the 16 wavevectors of a supercell of 32 atoms with 216 k-points, and long waves in every direction from the elastic constants under that stress. It misses instabilities at other wavevectors, and any that has healed by that strain. Wavevectors are in the conventional cell's reciprocal vectors. There is no spin–orbit coupling, zero-point motion or temperature.", "known_errors": "Values of this sort haven't been checked against measurements. In a sample of cases, a finer k-mesh with less smearing moved most peaks by under 1%, but several metals' by up to 7%. Where a curve pauses, the mesh can also decide whether that pause counts as the first peak, and so change the value severalfold. Single points in a second code, our DFT code, on the same structures gave most peak stresses within 2%, and all over 1 GPa within 6%. A metal's first slope is less certain than its peak. r²SCAN overstates ferromagnetic metals' moments, so PBEsol is the main method here.", "doubts": ["r²SCAN wrongly puts hcp Co 33 meV an atom above fcc, and in it the basal planes gain about 4 meV an atom by pairing up, even with no load. Where the load's symmetry allows, its path falls into that form, so an early peak of its own is probably the functional's fault.", "Some of these results are doubtful; see the notes after them."], "peak_stress_GPa": {"PBEsol": 34.7, "r2SCAN": 10.6, "RPBE": 27.4}, "agreement": "The methods span 24.1 GPa, or 99% of their mean size.", "strain_at_the_peak_percent": {"PBEsol": 54.0, "r2SCAN": 4.5, "RPBE": 63.0}, "how_the_path_ends": {"PBEsol and RPBE": "The stress passes through a smooth peak.", "r2SCAN": "The stress falls steeply or the crystal gives way between the peak and a strain of 4.9%."}, "earlier_instability": "In PBEsol the path becomes unstable at about 11.8% strain and 26.1 GPa, which is 75% of its highest stress, by a long elastic wave that runs along about (-0.3, -0.5, 0.8) in x, y and z and moves the atoms along (0.3, 0.5, 0.8). Beyond that the crystal would leave this path. It may fail there, or turn into a less symmetric form that carries more, which wasn't followed.", "peak_stress_over_modulus_under_this_load_PBEsol": 0.083, "unstrained_crystal": {"space_group": "P6_3/mmc (194)", "conventional_cell_to_which_the_indices_refer": {"PBEsol": {"a_ang": 2.457, "c_ang": 3.969, "gamma": 120.0}, "r2SCAN": {"a_ang": 2.469, "c_ang": 4.014, "gamma": 120.0}, "RPBE": {"a_ang": 2.516, "c_ang": 4.071, "gamma": 120.0}}, "modulus_under_this_load_from_the_elastic_constants_PBEsol_GPa": 417, "the_same_from_a_parabola_through_the_path's_first_three_points_PBEsol_GPa": 417, "structure_PBEsol": {"cell_ang": [[0.0, 2.128, 1.229], [0.0, -2.128, 1.229], [3.969, 0.0, 0.0]], "atoms_ang": ["Co 0.992 -0.709 1.229", "Co 2.977 0.709 1.229"]}}, "path_PBEsol": {"columns": ["strain_percent", "stress_GPa", "energy_meV_per_atom", "volume_change_percent", "the_Co–Co_bond_that_stretches_most_ang", "moment_muB_per_cell"], "rows": ["0.0 | -0.08 | 0.0 | 0.0 | 2.457 | 3.14", "1.2 | 4.64 | 1.9 | 1.2 | 2.487 | 3.16", "3.0 | 10.7 | 11.1 | 3.0 | 2.531 | 3.18", "6.0 | 18.2 | 39.9 | 6.0 | 2.605 | 3.23", "9.0 | 23.3 | 80.9 | 9.0 | 2.678 | 3.28", "12.0 | 26.2 | 129.3 | 12.0 | 2.752 | 3.34", "15.0 | 28.0 | 182.1 | 15.0 | 2.826 | 3.41", "18.0 | 29.3 | 238.0 | 18.0 | 2.9 | 3.47", "21.0 | 30.4 | 296.2 | 21.0 | 2.973 | 3.53", "24.0 | 31.3 | 356.3 | 24.0 | 3.047 | 3.58", "27.0 | 32.0 | 418.0 | 27.0 | 3.121 | 3.62", "30.0 | 32.5 | 480.9 | 30.0 | 3.194 | 3.66", "33.0 | 32.6 | 544.1 | 33.0 | 3.268 | 3.69", "36.0 | 32.9 | 607.9 | 36.0 | 3.342 | 3.72", "39.0 | 33.1 | 672.2 | 39.0 | 3.416 | 3.74", "42.0 | 33.6 | 737.2 | 42.0 | 3.489 | 3.75", "45.0 | 34.2 | 803.3 | 45.0 | 3.563 | 3.77", "48.0 | 34.5 | 870.5 | 48.0 | 3.637 | 3.78", "49.5 | 34.6 | 904.3 | 49.5 | 3.674 | 3.78", "50.2 | 34.7 | 921.3 | 50.2 | 3.692 | 3.79", "51.0 | 34.6 | 938.4 | 51.0 | 3.711 | 3.79", "54.0 | 34.7 | 1006.0 | 54.0 | 3.784 | 3.8", "57.0 | 34.5 | 1073.3 | 57.0 | 3.858 | 3.81", "60.0 | 33.6 | 1139.1 | 60.0 | 3.932 | 3.81"]}, "tests_of_stability_PBEsol": {"columns": ["strain_percent", "lowest_phonon", "stiffness_of_the_softest_long_wave_GPa"], "rows": ["12.0 | 2.52 THz at q = (0.125, -0.375, 0) | -1.5", "15.0 | 2.07 THz at q = (0.125, -0.375, 0) | -14.5", "18.0 | 0.05i THz at q = (0.5, -0.5, 0) | -13.2", "27.0 | 1.73i THz at q = (0, 0.5, 0.5) | -21.5", "42.0 | 2.04i THz at q = (0, 0.5, 0.5) | -5.7"]}, "path_r2SCAN_strain_percent_and_stress_GPa": "0.0 0.01; 1.2 3.8; 2.1 6.29; 2.6 7.34; 3.0 8.4; 3.8 9.82; 4.5 10.6; 4.9 -3.55", "path_RPBE_strain_percent_and_stress_GPa": "0.0 0.0; 1.2 3.71; 3.0 8.37; 6.0 14.2; 9.0 17.4; 12.0 19.1; 12.8 19.2; 13.5 19.6; 14.2 19.9; 15.0 20.2; 18.0 21.6; 19.5 22.1; 21.0 22.7; 24.0 23.7; 25.5 24.0; 27.0 24.5; 28.5 24.9; 29.2 25.0; 30.0 25.3; 31.5 25.8; 33.0 26.2; 36.0 26.8; 39.0 27.2; 42.0 27.3; 45.0 27.3; 48.0 27.1; 51.0 26.8; 54.0 26.9; 57.0 27.1; 60.0 27.3; 63.0 27.4; 66.0 27.4; 67.5 26.9; 69.0 24.5", "at_the_highest_stress_PBEsol": {"space_group": "Cmcm (63)", "stresses_xx_yy_zz_yz_xz_xy_GPa_tension_positive": [35.4, 38.6, 34.7, 0.0, 0.0, 0.0], "bonds_in_the_cell_with_their_lengths_unstrained_and_here_ang": ["2 Co–Co: 2.46 to 3.78", "2 Co–Co: 2.44 to 3.07", "4 Co–Co: 2.46 to 2.85", "4 Co–Co: 2.44 to 2.75"], "new_neighbours_ang": ["2 Co–Co: 2.76"], "structure": {"cell_ang": [[0.0, 2.128, 1.892], [0.0, -2.128, 1.892], [3.969, 0.0, 0.0]], "atoms_ang": ["Co 0.992 -1.168 1.892", "Co 2.977 1.168 1.892"]}}, "notes_on_the_results": {"doubts": ["The functionals peak at very different strains, so they may not fail in the same way."]}, "run_times": ["PBEsol relaxation of the crystal, in VASP (2 atoms): 621 s on 16 vCPUs (AMD EPYC).", "PBEsol relaxations along the path, in VASP, 9 runs (2 atoms): 538 to 1,459 s each on 16 vCPUs (AMD EPYC, Intel Xeon).", "PBEsol phonons and stiffness of the unstrained crystal, in VASP (36 atoms): 15,939 s on 32 vCPUs (Intel Xeon).", "PBEsol phonons and stiffness of the strained crystal, in VASP, 5 runs (32 atoms): 19,422 to 30,866 s each on 32 vCPUs (AMD EPYC).", "r²SCAN relaxation of the crystal, in VASP (2 atoms): 538 s on 16 vCPUs (AMD EPYC).", "r²SCAN relaxations along the path, in VASP, 8 runs (2 atoms): 1,473 to 7,691 s each on 16 vCPUs (AMD EPYC, Intel Xeon).", "RPBE relaxation of the crystal, in VASP (2 atoms): 219 s on 16 vCPUs (AMD EPYC).", "RPBE relaxations along the path, in VASP, 18 runs (2 atoms): 621 to 3,331 s each on 16 vCPUs (AMD EPYC, Intel Xeon)."]}